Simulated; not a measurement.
{"series": "N at the grain boundaries of Co (hcp)", "what_changes": "the boundary", "about": "These values are gathered from the members' own records, and the series may have further members that aren't given here. A pair of members is compared in the methods that have both. The methods disagree on it if two put it in opposite orders, each by more than any stated margin, and it's otherwise too close to tell if one is within that margin. Signs are counted likewise. A percentage is null where the mean size is within the margin. Agreement between methods doesn't show that they're right.", "quantities": [{"quantity": "segregation energy, in eV: the guest's lowest form at the boundary less its lowest in the bulk, so negative where it's bound", "methods_and_checks": ["In our tests on 14 cases in metals, twice the area moved the lowest segregation energy by 0.04 eV on average (6% of the mean size, and at most 0.20 eV), and the change in the work of separation by 0.05 eV on average (5% of the mean size, and at most 0.39 eV). Harder searches on other potentials found a form over 0.05 eV lower, in the bulk or at the boundary, in none of 40 random cases, and on the faces in 1 of 40. This sort missed its lab check, of segregation energies in metals. Differences between guests' enthalpies in one metal were off by 0.43 eV, or 139% of their measured size. The median of three of our higher-energy boundaries stood for a polycrystal. Ours is the lowest site's energy at 0 K, while a measurement is made hot, and averages over many sites."], "members": [{"member": "(10-12)[1-210] symmetric tilt boundary"}, {"member": "Σ7 (21-30)[0001] symmetric tilt boundary"}]}, {"quantity": "change in the ideal work of separation, in eV for each guest, when the boundary is parted into two free faces, with the guest in its lowest form on or just under either face", "methods_and_checks": ["In our tests on 14 cases in metals, twice the area moved the lowest segregation energy by 0.04 eV on average (6% of the mean size, and at most 0.20 eV), and the change in the work of separation by 0.05 eV on average (5% of the mean size, and at most 0.39 eV). Harder searches on other potentials found a form over 0.05 eV lower, in the bulk or at the boundary, in none of 40 random cases, and on the faces in 1 of 40. This sort passed its lab check, of the sign of a guest's effect on cohesion in metals. Most of those measurements are loose, and the size of the change is unchecked."], "members": [{"member": "(10-12)[1-210] symmetric tilt boundary"}, {"member": "Σ7 (21-30)[0001] symmetric tilt boundary"}]}]}